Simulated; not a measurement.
{"formula": "SrSc2Si3O10", "space_group": "P2_1/m", "property": "Bader charges", "method": {"name": "r²SCAN, with Bader's analysis of the density", "program": "our DFT code", "known_error": "In our tests on over 100 crystals, our DFT code's and VASP's mean charges of an element differed by 0.01 e in the median, and by about 0.3 e at most, in perchlorates, where our DFT code's match a calculation with all the electrons."}, "notes": ["Sites are numbered by element in the order of the structure's list, and are given only where an element's atoms differ by 0.05 e or more.", "A Bader charge is not an oxidation state: in a salt it's usually smaller, and in an alloy it also counts how the atoms share the space.", "Our own script averages the atoms' charges, and gives any maximum of the density on a bond between two like atoms of a non-metal or metalloid to those atoms.", "The remaining notes are on the crystal's structure and ground state.", "The gap in r²SCAN is typically 20 to 30% too narrow, by our tests."], "values": {"mean_charges_e": {"Sr": 1.69, "Sc": 2.17, "Si": 3.32, "O": -1.6}, "charges_of_unlike_sites_e": {"O1": -1.59, "O2": -1.58, "O3": -1.57, "O4": -1.58, "O5": -1.7, "O6": -1.57}, "mean_basin_volumes_Å3": {"Sr": 17.7, "Sc": 8.7, "Si": 2.7, "O": 14.9}}, "structure": {"cell": {"a": 5.24, "b": 11.729, "c": 6.527, "beta": 106.1}, "sites": [["Sr", "2e", 0.2415, 0.25, 0.0029], ["Sc", "4f", 0.1545, 0.6018, 0.6758], ["Si", "2e", 0.4213, 0.25, 0.5288], ["Si", "4f", 0.3034, 0.5524, 0.2006], ["O", "2e", 0.1241, 0.25, 0.3687], ["O", "2e", 0.6509, 0.25, 0.407], ["O", "4f", 0.1167, 0.5389, 0.3632], ["O", "4f", 0.1322, 0.614, 0.9846], ["O", "4f", 0.4481, 0.141, 0.6884], ["O", "4f", 0.4517, 0.0655, 0.1818]], "relaxed_in": "r²SCAN", "starting_structure": "a guess, made by putting other elements into another crystal's structure, and relaxing or resizing it with learned potentials"}, "ground_state": {"method": "r²SCAN", "program": "our DFT code", "energy_above_hull_meV_per_atom": 0, "magnetic_order": "none"}, "run_times": {"this_property": ["Our DFT code, r²SCAN single point with Bader charges (32 atoms, 96 k-points): 23 s on 16 vCPUs (AMD EPYC)."]}}